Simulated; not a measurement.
{"material": "amorphous Ge₃₅Si₁₃Sb₁₁Se₂₉.₅Te₁₁.₅", "family": "chalcogenide glasses", "design": {"Ge": 35, "As": 0, "Sb": 11, "Si": 13, "Ga": 0, "chalcogens": {"Se": 72, "Te": 28}}, "nominal_atomic_percent": {"Ge": 35, "Si": 13, "Sb": 11, "Se": 29.52, "Te": 11.48}, "method": "One small cell of this glass, which a learned potential quenched from the melt. r²SCAN-D3 in the DFT code relaxed the atoms without spin, in a cell whose volume the potential had set, and HSE06 was run on the result. A gap lies between a cell's highest filled and lowest empty levels at Γ. The gap without tail states leaves about four orbitals per hundred atoms out of each band. The formation energy is from the elements' crystals, with no correction. The quench is many orders of magnitude faster than any real melt's, and the glass has no hydrogen or pores, so a deposited film may be denser or lighter. This composition may crystallise or unmix when it is really melted. In tests r²SCAN-D3 lowered the potential's resting cells by 20 to 75 meV/atom, so the potential's structures are approximate.", "check_against_measurements": "None of these values has been checked against measurements.", "atoms_in_the_cell": {"Ge": 29, "Sb": 10, "Se": 24, "Si": 11, "Te": 9}, "shows_crystalline_order": false, "formation_energy_ev_per_atom": -0.037, "r2scan_gap_ev": 0.562, "r2scan_gap_without_tail_states_ev": 1.303, "hse06_gap_ev": 0.809, "hse06_gap_without_tail_states_ev": 1.648, "relaxation": {"converged": true, "steps": 7, "energy_change_ev": -2.108, "largest_force_left_ev_per_angstrom": 0.056}, "structure_from_the_learned_potential": {"cubic_cell_side_angstrom": 13.426, "positions_angstrom": {"Ge": [[4.945, 1.022, 3.298], [10.181, 7.453, 4.208], [4.28, 2.277, 5.379], [2.188, 1.271, 6.405], [4.305, 11.242, 0.687], [11.005, 2.676, 3.873], [6.273, 5.746, 5.38], [3.031, 12.423, 12.3], [1.951, 11.785, 4.19], [6.023, 1.844, 12.49], [8.285, 0.907, 5.228], [7.184, 13.372, 3.241], [0.344, 2.3, 7.792], [9.456, 5.251, 10.097], [3.903, 5.234, 12.843], [1.858, 10.428, 6.3], [4.718, 8.818, 1.039], [4.62, 2.088, 1.105], [7.666, 7.677, 4.593], [6.137, 11.16, 3.823], [0.894, 12.753, 9.939], [10.607, 7.29, 1.701], [8.222, 13.219, 0.983], [7.248, 5.937, 11.218], [1.257, 7.471, 0.176], [12.139, 7.527, 6.231], [4.058, 12.156, 2.967], [6.618, 8.995, 2.729], [5.929, 2.35, 7.331]], "Sb": [[10.322, 5.007, 0.325], [7.895, 3.569, 5.617], [3.828, 4.853, 4.616], [3.174, 6.318, 7.053], [6.803, 11.462, 12.862], [5.317, 13.161, 10.998], [8.646, 9.074, 0.983], [8.045, 10.708, 10.196], [11.684, 6.067, 11.392], [5.688, 10.922, 6.457]], "Se": [[9.588, 2.978, 9.271], [12.25, 10.481, 13.116], [11.691, 1.383, 2.017], [3.737, 8.882, 6.16], [9.624, 8.702, 10.874], [10.096, 12.235, 10.586], [4.716, 4.434, 1.538], [9.146, 4.014, 3.296], [0.975, 0.523, 4.528], [7.567, 6.378, 0.093], [12.782, 4.071, 4.596], [7.147, 0.152, 7.199], [13.141, 5.886, 7.743], [0.712, 4.193, 1.606], [2.435, 8.51, 11.773], [9.421, 6.26, 7.902], [2.799, 7.823, 2.048], [12.561, 0.445, 8.591], [10.642, 1.123, 5.651], [0.509, 11.299, 2.343], [12.517, 2.27, 12.12], [5.878, 7.911, 10.676], [9.663, 11.045, 2.619], [5.652, 5.94, 7.689]], "Si": [[11.216, 10.321, 11.077], [4.447, 7.588, 12.426], [9.891, 4.085, 7.296], [12.913, 9.359, 2.886], [12.525, 8.436, 0.782], [10.913, 9.782, 4.028], [12.232, 3.196, 0.766], [13.111, 9.642, 7.087], [0.103, 4.168, 11.363], [1.468, 5.108, 13.049], [12.249, 3.975, 6.812]], "Te": [[1.802, 3.511, 9.596], [0.624, 7.643, 4.34], [2.789, 12.468, 7.88], [5.364, 3.952, 10.956], [2.357, 1.232, 0.134], [7.88, 9.231, 6.728], [13.326, 10.039, 9.622], [11.488, 11.231, 6.024], [8.556, 1.949, 12.966]]}}, "structure_relaxed_by_dft": {"cubic_cell_side_angstrom": 13.426, "positions_angstrom": {"Ge": [[4.989, 1.094, 3.357], [10.233, 7.604, 4.251], [4.35, 2.316, 5.607], [2.111, 1.232, 6.38], [4.073, 11.261, 0.69], [10.947, 2.721, 3.744], [6.307, 5.661, 5.46], [2.971, 12.467, 12.11], [2.024, 11.802, 4.125], [5.988, 1.846, 12.543], [8.273, 1.021, 4.96], [7.257, 0.06, 2.942], [0.226, 2.249, 7.789], [9.514, 5.31, 10.206], [3.922, 5.306, 13.0], [1.766, 10.253, 6.123], [4.702, 8.894, 1.183], [4.502, 2.027, 1.114], [7.686, 7.735, 4.716], [6.344, 11.296, 3.762], [0.758, 12.527, 9.836], [10.694, 7.205, 1.743], [8.685, 13.194, 0.753], [7.285, 5.941, 11.492], [1.277, 7.5, 0.112], [12.128, 7.435, 5.994], [4.193, 12.196, 3.037], [6.727, 9.029, 2.76], [5.932, 2.101, 7.648]], "Sb": [[10.28, 4.853, 0.51], [7.676, 3.403, 5.984], [3.708, 4.959, 4.875], [3.336, 6.46, 7.385], [6.617, 11.752, 12.956], [5.313, 13.311, 10.926], [8.723, 8.975, 0.958], [7.758, 10.629, 10.481], [11.71, 6.144, 11.534], [5.917, 11.149, 6.382]], "Se": [[9.583, 3.019, 9.441], [12.057, 10.494, 13.012], [11.796, 1.418, 1.964], [3.74, 8.819, 6.019], [9.477, 8.628, 10.777], [9.947, 12.145, 10.52], [4.677, 4.352, 1.601], [9.149, 4.03, 3.141], [0.966, 0.483, 4.458], [7.342, 6.449, 0.335], [12.765, 4.029, 4.574], [7.352, 0.012, 6.993], [13.119, 5.874, 7.562], [0.931, 4.098, 1.594], [2.534, 8.438, 11.703], [9.424, 6.238, 7.981], [2.843, 7.599, 2.005], [12.432, 0.461, 8.715], [10.607, 1.142, 5.479], [0.859, 11.23, 2.14], [12.545, 2.293, 12.129], [5.882, 7.806, 10.676], [9.747, 11.071, 2.605], [5.868, 6.055, 7.797]], "Si": [[11.06, 10.226, 10.973], [4.559, 7.629, 12.567], [9.829, 4.041, 7.39], [13.035, 9.47, 2.838], [12.55, 8.522, 0.781], [11.035, 9.878, 3.989], [12.361, 3.273, 0.767], [12.913, 9.549, 6.964], [0.052, 4.238, 11.345], [1.468, 5.14, 13.053], [12.174, 3.938, 6.763]], "Te": [[1.694, 3.588, 9.528], [0.615, 7.545, 4.166], [2.637, 12.334, 7.774], [5.305, 4.058, 11.11], [2.289, 1.23, 0.026], [7.91, 9.291, 6.836], [13.215, 9.833, 9.523], [11.476, 11.317, 6.034], [8.518, 2.038, 12.821]]}}, "run_times": ["a learned potential's quench at 0.5 K/ps in LAMMPS, 4 melts to a run, 4 runs (400 atoms): 5,866 to 6,718 s each on 4 vCPUs (AMD EPYC).", "a learned potential's quench of 6 small cells in LAMMPS (77 atoms): 241 s on 4 vCPUs (AMD EPYC).", "r²SCAN-D3 relaxation, 6 runs (77 to 83 atoms): 53 to 199 s each on 16 vCPUs (AMD EPYC).", "r²SCAN-D3 single point, 6 runs (77 to 83 atoms): 8 to 15 s each on 16 vCPUs (AMD EPYC, Intel Xeon).", "HSE06 single point, 6 runs (77 to 83 atoms): 25 to 82 s each on 16 vCPUs (AMD EPYC, Intel Xeon)."]}